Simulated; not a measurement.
{"series": "Adsorption of compounds of Al on fluorinated bixbyite Y₂O₃(111), with 9.3 F per nm²", "what_changes": "the ligands", "about": "These values are gathered from the members' own records, and the series may have further members that aren't given here. A pair of members is compared in the methods that have both. The methods disagree on it if two put it in opposite orders, each by more than any stated margin, and it's otherwise too close to tell if one is within that margin. Signs are counted likewise. A percentage is null where the mean size is within the margin. Agreement between methods doesn't show that they're right.", "quantities": [{"quantity": "adsorption energy, in eV", "methods_and_checks": ["Plane-wave PAW DFT, with one adsorbate in a periodic slab's cell. A learned potential proposed the poses, r²SCAN+rVV10 relaxed the best, and the other functionals took its lowest structure, which they relaxed again on metals and left as it was elsewhere, so another form may be lower in them. Each value is for the lowest structure found in which the adsorbate stays whole, counted from the clean slab and the free adsorbate, and is negative for binding. A member that reacted in every start, or in effect in its lowest structure, is missing. Reactions weren't searched for and no barrier was calculated, so a member with no remark on a lower product may be only metastable too. Members can also differ in their cell, as each one's coverage shows, and unlike surfaces in their slab's thickness and in how fully they're ended."], "members": [{"member": "AlCl3", "note": "0.5 per nm²; Al bonded to the surface's O at 1.75 Å; counted from the monomer, though its vapour can be largely dimers; its class is unchecked against measurements", "r²SCAN+rVV10": -3.29, "rev-vdW-DF2": -2.83, "RPBE-D3": -2.54, "HSE06-D3": -3.44, "ωB97M-V": -3.35}, {"member": "AlMe2Cl", "note": "0.5 per nm²; Cl bonded to the surface's Y at 2.80 Å; counted from the monomer, though its vapour can be largely dimers; its class is unchecked against measurements", "r²SCAN+rVV10": -2.66, "rev-vdW-DF2": -2.26, "RPBE-D3": -2.05, "HSE06-D3": -2.78, "ωB97M-V": -2.69}, {"member": "AlMe3", "note": "0.5 per nm²; Al bonded to the surface's O at 1.82 Å; counted from the monomer, though its vapour can be largely dimers; its class is unchecked against measurements", "r²SCAN+rVV10": -2.2, "rev-vdW-DF2": -1.8, "RPBE-D3": -1.64, "HSE06-D3": -2.3, "ωB97M-V": -2.2}], "agreement": {"margin": 0.05, "all methods": {"on_each_member's_sign": {"agree": 3, "disagree": 0}, "on_each_pair's_order": {"agree": 3, "disagree": 0}}, "rev-vdW-DF2 against r²SCAN+rVV10": {"on_each_member's_sign": {"agree": 3, "disagree": 0}, "on_each_pair's_order": {"agree": 3, "disagree": 0}, "mean_difference": 0.42, "mean_absolute_difference_as_percent_of_the_mean_size": 15.5, "mean_absolute_difference_in_changes_between_members_as_percent_of_their_mean_size": 5.5}, "RPBE-D3 against r²SCAN+rVV10": {"on_each_member's_sign": {"agree": 3, "disagree": 0}, "on_each_pair's_order": {"agree": 3, "disagree": 0}, "mean_difference": 0.64, "mean_absolute_difference_as_percent_of_the_mean_size": 23.6, "mean_absolute_difference_in_changes_between_members_as_percent_of_their_mean_size": 17.4}, "HSE06-D3 against r²SCAN+rVV10": {"on_each_member's_sign": {"agree": 3, "disagree": 0}, "on_each_pair's_order": {"agree": 3, "disagree": 0}, "mean_difference": -0.123, "mean_absolute_difference_as_percent_of_the_mean_size": 4.5, "mean_absolute_difference_in_changes_between_members_as_percent_of_their_mean_size": 4.6}, "ωB97M-V against r²SCAN+rVV10": {"on_each_member's_sign": {"agree": 3, "disagree": 0}, "on_each_pair's_order": {"agree": 3, "disagree": 0}, "mean_difference": -0.03, "mean_absolute_difference_as_percent_of_the_mean_size": 1.1, "mean_absolute_difference_in_changes_between_members_as_percent_of_their_mean_size": 5.5}}}]}